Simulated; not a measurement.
{"formula": "La3Sc2S7", "space_group": "C2/m", "property": "orbital make-up of the electronic states", "method": {"name": "r²SCAN, with Löwdin's projections of the states", "program": "our DFT code", "known_error": "In our tests on 61 crystals, our DFT code and VASP agreed within 0.05 eV on a centre and 1 point on a share nine times in ten, but another choice of orbitals often changes a share by 10 to 60% of itself, and typically moves a centre by 0.1 eV, or by 0.3 for an early metal's d and 0.7 for a metal's p."}, "notes": ["Our DFT code projects the states on free atoms' orbitals, made orthogonal by Löwdin's method, and our own script averages over energy, so counts and shares are approximate.", "A shell's centre is the mean energy of the middle 80% of its filled states, over all its element's atoms, and its marks are the means around their 10% and 90% points. Its count includes its share of the bonds, so a formally empty shell has one too.", "Energies are from the Fermi level, and states are counted down to −12 eV, or −17 for La 5d, Sc 3d and S 3p. A shell may have gaps between its marks, so its centre is a mean and needn't be a level. Weight in a distant band can pull a mark far out, and the centre too.", "Densities of states are of both spins, and are converged to about 5%, except beside narrow peaks and in dips. Those at the Fermi level are averaged over about 0.1 eV, so beside a steep edge they take in its tail.", "The rest of the states lies in shells that aren't named, such as most elements' outer s, or in no orbital, as between the atoms. Most metals' empty p shells aren't projected on, so their neighbours' counts and shares take in part of that weight.", "The d shells of La and Sc are wide enough to take in part of the neighbours' states, so their weight in the filled states and at the Fermi level can be too high.", "The f shell of La is empty in the free atom, so its count is mixed in from other states, and its weight in the filled states and at the Fermi level depends much on the projection."], "caution": "The crystal's structure or ground state is in some doubt; see the notes after the results.", "values": {"filled_shells": {"La 5d": {"electrons_per_atom": 1.8, "centre_eV": null, "lower_mark_eV": null, "upper_mark_eV": -2.3}, "La 4f": {"electrons_per_atom": 0.2, "centre_eV": -3.29, "lower_mark_eV": -4.6, "upper_mark_eV": -1.6}, "Sc 3d": {"electrons_per_atom": 1.6, "centre_eV": null, "lower_mark_eV": null, "upper_mark_eV": -0.8}, "S 3p": {"electrons_per_atom": 4.7, "centre_eV": -4.06, "lower_mark_eV": -5.4, "upper_mark_eV": -2.8}}, "states_at_the_fermi_level_per_eV_per_atom": 0.14, "mean_states_per_eV_per_atom_in_ranges_from_the_fermi_level": {"−1.5 to 0 eV": 0.056, "−0.3 to 0 eV": 0.14, "0 to 0.3 eV": 0.15, "0 to 1.5 eV": 0.97}, "shares_at_the_fermi_level_percent": {"La 5d": 40, "Sc 3d": 40, "La 4f": 8, "S 3p": 7, "the rest": 5}, "states_at_the_fermi_level_per_eV_per_atom_of_its_element": {"La 5d": 0.22, "La 4f": 0.043, "Sc 3d": 0.33, "S 3p": 0.016}}, "structure": {"cell": {"a": 12.68, "b": 3.917, "c": 11.83, "beta": 106.41}, "sites": [["La", "2a", 0, 0, 0], ["La", "4i", 0.3088, 0, 0.2177], ["Sc", "4i", 0.112, 0, 0.4338], ["S", "2d", 0, 0.5, 0.5], ["S", "4i", 0.0231, 0, 0.768], ["S", "4i", 0.2686, 0, 0.6283], ["S", "4i", 0.332, 0, 0.9389]], "relaxed_in": "r²SCAN", "starting_structure": "a guess, made by putting other elements into another crystal's structure, and relaxing or resizing it with learned potentials"}, "ground_state": {"method": "r²SCAN", "program": "our DFT code", "energy_above_hull_meV_per_atom": 39, "magnetic_order": "none"}, "notes_on_the_results": {"notes": ["Part of La 5d lies far down, among the s bands, which pull its lower mark down to −12.6 eV, and can pull its centre too, which comes out at −4.93 eV, so neither is given as a value.", "Part of Sc 3d lies far down, among the s bands, which pull its lower mark down to −9.9 eV, and can pull its centre too, which comes out at −4.18 eV, so neither is given as a value.", "Within 1.5 eV of the Fermi level the density of states, per eV and atom and averaged over about 0.1 eV, is highest (3.37) at the upper end of that range. Unaveraged, it is under 0.002, as in a gap or a very light band, from about −2.03 to −0.98 eV.", "The remaining notes are on the crystal's structure and ground state.", "Another structure of this formula, one built by analogy with a form of Ho₃Sc₂S₇, in space group Cm, lies 22 meV per atom below the crystal."]}, "run_times": {"this_property": ["Our DFT code, r²SCAN single point with density of states (12 atoms, 300 k-points, 1,944-point k-mesh for the density of states): 42 s on 16 vCPUs (AMD EPYC)."]}}